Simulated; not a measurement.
{"formula": "Ra2InO3Cl", "space_group": "P4/nmm", "property": "elastic stiffness", "method": {"name": "r²SCAN, from the stresses under strains of about 1% with the atoms relaxed, at 0 K", "program": "dft", "known_error": "In our tests of r²SCAN on semiconductors and insulators without moments, the bulk modulus was typically 6% from the measured one (167 crystals), and the shear modulus 4%, mostly too high (57)."}, "notes": ["The constants are the independent ones, in Voigt's notation, with x along a and y in the plane of a and b.", "The first three moduli are a polycrystal's, as Hill's means of Reuss's and Voigt's bounds, and they give the sound speeds and the Debye temperature. The hydrostatic bulk modulus is a single crystal's, in the limit of zero pressure. The minimum conductivity is Cahill's estimate of what vibrations alone would carry in the same solid fully disordered, at high temperature, and isn't the crystal's.", "An elastically stable crystal can still have unstable vibrations.", "The values leave out spin–orbit coupling.", "The remaining notes are on the crystal's structure and ground state.", "Nearly all the compounds of Ra from which the hull is built are copies of like elements' compounds, so a missing competing phase is likelier than usual.", "The gap of an oxide of Zn, Cd, In or tetravalent Sn in r²SCAN is often half the real one."], "values": {"bulk_modulus_GPa": 67.0, "shear_modulus_GPa": 32.0, "young_modulus_GPa": 82.9, "poisson_ratio": 0.29, "elastically_stable": true, "elastic_constants_GPa": {"C11": 118, "C12": 69.0, "C13": 40.5, "C33": 86.2, "C44": 26.2, "C66": 60.2}, "density_g_per_cm3": 7.52, "hydrostatic_bulk_modulus_GPa": 65.0, "bulk_modulus_bounds_GPa": [65.0, 69.1], "shear_modulus_bounds_GPa": [30.1, 34.0], "universal_anisotropy_index": 0.7, "bulk_over_shear_modulus": 2.09, "young_moduli_along_x_y_z_GPa": [73.5, 73.5, 68.6], "linear_compressibilities_along_x_y_z_per_TPa": [3.56, 3.56, 8.25], "longitudinal_sound_speed_km_per_s": 3.82, "transverse_sound_speed_km_per_s": 2.06, "mean_sound_speed_km_per_s": 2.3, "debye_temperature_K": 251, "minimum_lattice_thermal_conductivity_W_per_m_K": 0.59}, "structure": {"origin_choice": 2, "cell": {"a": 4.297, "c": 15.564}, "sites": [["Ra", "2c", 0.25, 0.25, 0.0949], ["Ra", "2c", 0.25, 0.25, 0.3513], ["In", "2c", 0.25, 0.25, 0.7878], ["O", "2c", 0.25, 0.25, 0.9221], ["O", "4f", 0.75, 0.25, 0.2351], ["Cl", "2c", 0.25, 0.25, 0.5749]], "relaxed_in": "r²SCAN", "starting_structure": "a guess, made by putting other elements into another crystal's structure, with its cell estimated from like compounds, by learned potentials and a fit to DFT's volumes"}, "ground_state": {"method": "r²SCAN", "program": "dft", "energy_above_hull_meV_per_atom": 0, "magnetic_order": "none"}, "run_times": {"this_property": ["r²SCAN relaxation in a fixed cell for the elastic constants, 4 runs (14 atoms, 64 k-points, 7 steps): 27 to 68 s each on 16 vCPUs, summing to 3.3 min.", "r²SCAN relaxation in a fixed cell for the elastic constants (14 atoms, 64 k-points, 3 steps): 18 s on 4 vCPUs (AMD EPYC).", "Together these used 54 vCPU-minutes."]}}